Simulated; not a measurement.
{"series": "Sc at the grain boundaries of Cu (fcc)", "what_changes": "the boundary", "about": "These values are gathered from the members' own records, and the series may have further members that aren't given here. A pair of members is compared in the methods that have both. The methods disagree on it if two put it in opposite orders, each by more than any stated margin, and it's otherwise too close to tell if one is within that margin. Signs are counted likewise. A percentage is null where the mean size is within the margin. Agreement between methods doesn't show that they're right.", "quantities": [{"quantity": "segregation energy, in eV: the guest's lowest form at the boundary less its lowest in the bulk, so negative where it's bound", "methods_and_checks": ["r²SCAN relaxations, from a learned potential's search, with the other methods as single points on those structures, scaled to their own lattices. They're at 0 K, with one guest in a small periodic cell. In our tests on 14 cases in metals, twice the area moved the lowest segregation energy by 0.04 eV on average (6% of the mean size, and at most 0.20 eV), and the change in the work of separation by 0.05 eV on average (5% of the mean size, and at most 0.39 eV). Harder searches on other potentials found a form over 0.05 eV lower, in the bulk or at the boundary, in none of 40 random cases, and on the faces in 1 of 40. This sort missed its lab check, of segregation energies in metals. Differences between guests' enthalpies in one metal were off by 0.43 eV, or 139% of their measured size. The median of three of our higher-energy boundaries stood for a polycrystal. Ours is the lowest site's energy at 0 K, while a measurement is made hot, and averages over many sites."], "members": [{"member": "Σ3 (111)[1-10] symmetric tilt boundary", "r²SCAN": 0.05, "PBEsol": 0.05, "RPBE": 0.04}, {"member": "Σ11 (113)[1-10] symmetric tilt boundary", "r²SCAN": -0.36, "PBEsol": -0.36, "RPBE": -0.3}, {"member": "Σ5 (001) twist boundary", "note": "A form that counts at the boundary moves three or more of the host's atoms by over 0.6 Å in this narrow cell, so its energy may depend on the coverage. ", "r²SCAN": -0.7, "PBEsol": -0.63, "RPBE": -0.6}, {"member": "Σ9 (221)[1-10] symmetric tilt boundary", "r²SCAN": -0.62, "PBEsol": -0.62, "RPBE": -0.51}, {"member": "Σ5 (310)[001] symmetric tilt boundary", "r²SCAN": -1.44, "PBEsol": -1.42, "RPBE": -1.22}, {"member": "Σ17 (410)[001] symmetric tilt boundary", "r²SCAN": -1.51, "PBEsol": -1.49, "RPBE": -1.27}, {"member": "Σ5 (210)[001] symmetric tilt boundary", "r²SCAN": -0.89, "PBEsol": -0.87, "RPBE": -0.74}], "agreement": {"margin": 0.05, "all methods": {"on_each_member's_sign": {"agree": 6, "disagree": 0, "too_close_to_tell": 1}, "on_each_pair's_order": {"agree": 19, "disagree": 0, "too_close_to_tell": 2}}, "PBEsol against r²SCAN": {"on_each_member's_sign": {"agree": 6, "disagree": 0, "too_close_to_tell": 1}, "on_each_pair's_order": {"agree": 20, "disagree": 0, "too_close_to_tell": 1}, "mean_difference": 0.0186, "mean_absolute_difference_as_percent_of_the_mean_size": 2.3, "mean_absolute_difference_in_changes_between_members_as_percent_of_their_mean_size": 3.8}, "RPBE against r²SCAN": {"on_each_member's_sign": {"agree": 6, "disagree": 0, "too_close_to_tell": 1}, "on_each_pair's_order": {"agree": 20, "disagree": 0, "too_close_to_tell": 1}, "mean_difference": 0.124, "mean_absolute_difference_as_percent_of_the_mean_size": 16.0, "mean_absolute_difference_in_changes_between_members_as_percent_of_their_mean_size": 15.8}}}, {"quantity": "change in the ideal work of separation, in eV for each guest, when the boundary is parted into two free faces, with the guest in its lowest form on or just under either face", "methods_and_checks": ["r²SCAN relaxations, from a learned potential's search, with the other methods as single points on those structures, scaled to their own lattices. They're at 0 K, with one guest in a small periodic cell. In our tests on 14 cases in metals, twice the area moved the lowest segregation energy by 0.04 eV on average (6% of the mean size, and at most 0.20 eV), and the change in the work of separation by 0.05 eV on average (5% of the mean size, and at most 0.39 eV). Harder searches on other potentials found a form over 0.05 eV lower, in the bulk or at the boundary, in none of 40 random cases, and on the faces in 1 of 40. This sort passed its lab check, of the sign of a guest's effect on cohesion in metals. Most of those measurements are loose, and the size of the change is unchecked."], "members": [{"member": "Σ3 (111)[1-10] symmetric tilt boundary", "r²SCAN": -0.6, "PBEsol": -0.59, "RPBE": -0.29}, {"member": "Σ11 (113)[1-10] symmetric tilt boundary", "r²SCAN": -0.23, "PBEsol": -0.24, "RPBE": 0.1}, {"member": "Σ5 (001) twist boundary", "note": "A form that counts at the boundary moves three or more of the host's atoms by over 0.6 Å in this narrow cell, so its energy may depend on the coverage. ", "r²SCAN": 0.02, "PBEsol": -0.02, "RPBE": 0.28}, {"member": "Σ9 (221)[1-10] symmetric tilt boundary", "r²SCAN": -0.04, "PBEsol": -0.03, "RPBE": 0.16}, {"member": "Σ5 (310)[001] symmetric tilt boundary", "r²SCAN": 0.73, "PBEsol": 0.73, "RPBE": 0.81}, {"member": "Σ17 (410)[001] symmetric tilt boundary", "r²SCAN": 0.73, "PBEsol": 0.73, "RPBE": 0.85}, {"member": "Σ5 (210)[001] symmetric tilt boundary", "r²SCAN": 0.19, "PBEsol": 0.17, "RPBE": 0.48}], "agreement": {"margin": 0.05, "all methods": {"on_each_member's_sign": {"agree": 4, "disagree": 1, "too_close_to_tell": 2}, "on_each_pair's_order": {"agree": 19, "disagree": 0, "too_close_to_tell": 2}}, "PBEsol against r²SCAN": {"on_each_member's_sign": {"agree": 5, "disagree": 0, "too_close_to_tell": 2}, "on_each_pair's_order": {"agree": 19, "disagree": 0, "too_close_to_tell": 2}, "mean_difference": -0.00714, "mean_absolute_difference_as_percent_of_the_mean_size": 3.5, "mean_absolute_difference_in_changes_between_members_as_percent_of_their_mean_size": 3.6}, "RPBE against r²SCAN": {"on_each_member's_sign": {"agree": 4, "disagree": 1, "too_close_to_tell": 2}, "on_each_pair's_order": {"agree": 20, "disagree": 0, "too_close_to_tell": 1}, "mean_difference": 0.227, "mean_absolute_difference_as_percent_of_the_mean_size": 62.6, "mean_absolute_difference_in_changes_between_members_as_percent_of_their_mean_size": 19.9}}}]}